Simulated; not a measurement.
{"formula": "Gd5Lu3O12", "space_group": "I2_12_12_1", "property": "effective masses", "method": {"name": "r²SCAN without spin–orbit coupling or phonons, as the bare bands' conductivity masses, averaged over each edge's carriers at 300 K", "program": "The DFT code and BoltzTraP2 26.3.1", "known_error": "We have no test on magnets or on bands as narrow as its holes', whose masses depend strongly on the functional, and whose real carriers often hop as small polarons."}, "notes": ["A carrier's mass is the harmonic mean over directions.", "The distance to the next band is the least at one k-point, among the states within 0.1 eV of the edge.", "A density-of-states mass is that of one band with both spins which would hold as many carriers.", "Spin–orbit coupling on its heavy atoms can change the masses markedly.", "r²SCAN puts lutetium's filled 4f level too high, so it may form the valence top here or mix into it, where a real crystal's doesn't.", "The moments are held in their order, which a real crystal may have lost at 300 K. Another order, even of nearly the same energy, can halve or double a heavy mass.", "The remaining notes are on the crystal's structure and ground state.", "The gap in r²SCAN is typically 20 to 30% too narrow, by our tests.", "r²SCAN can choose the wrong magnetic order, or give one to a crystal that really has none."], "caution": "Some of these results are doubtful; see the notes after them.", "structure": {"cell": {"a": 10.626, "b": 10.629, "c": 10.655}, "sites": [["Gd", "4a", 0.0332, 0, 0.25], ["Gd", "4b", 0.25, 0.4687, 0], ["Gd", "4b", 0.25, 0.9666, 0], ["Gd", "4c", 0, 0.25, 0.0314], ["Gd", "4c", 0, 0.25, 0.5353], ["Lu", "4a", 0.5344, 0, 0.25], ["Lu", "8d", 0.2475, 0.2498, 0.7514], ["O", "8d", 0.1081, 0.3505, 0.876], ["O", "8d", 0.1137, 0.1558, 0.3782], ["O", "8d", 0.1181, 0.1088, 0.6575], ["O", "8d", 0.1226, 0.3877, 0.1541], ["O", "8d", 0.1534, 0.379, 0.6152], ["O", "8d", 0.155, 0.1223, 0.1116]], "relaxed_in": "r²SCAN", "starting_structure": "a guess, made by putting other elements into another crystal's structure, and relaxing or resizing it with learned potentials"}, "values": {"electron_mass_mₑ": 0.57, "electron_masses_by_direction_mₑ": {"along a": 0.57, "along b": 0.58, "along c": 0.58}, "electron_density_of_states_mass_mₑ": 0.41, "effective_density_of_conduction_states_at_300_K_per_cm3": 6.7e+18, "conduction_bottom_at": "Γ", "distance_to_the_next_conduction_band_of_its_spin_eV": 0.7, "distance_to_the_conduction_bottom_of_the_other_spin_eV": 0.03, "hole_mass_mₑ": 5.5, "hole_masses_by_direction_mₑ": {"along a": 4.4, "along b": 5.5, "along c": 7.3}, "hole_density_of_states_mass_mₑ": 4.7, "effective_density_of_valence_states_at_300_K_per_cm3": 2.5e+20, "valence_top_at": "Γ", "distance_to_the_next_valence_band_of_its_spin_eV": 0.0, "distance_to_the_valence_top_of_the_other_spin_eV": 0.09}, "ground_state": {"method": "r²SCAN", "program": "dft", "energy_above_hull_meV_per_atom": 9, "magnetic_order": "ferrimagnetic", "kind_of_order_is_decided_in_this_method": false}, "notes_on_the_results": {"notes": ["HSE06 puts a band edge in another valley, so the masses may differ from these.", "The remaining notes are on the crystal's structure and ground state.", "The magnetic order is undecided, since the lowest states are too close to rank with confidence."]}, "run_times": {"this_property": ["r²SCAN single point with band energies, 10 runs (40 atoms, 72 k-points, spin-polarised): from 83 s (bands at 1 k-point) to 5.5 min (bands at 108 k-points) on 16 vCPUs, summing to 42 min.", "BoltzTraP2, band interpolation and Boltzmann transport (40 atoms, 29 bands, 254 irreducible k-points): 9 s on 4 vCPUs (AMD EPYC).", "Together these used 11 vCPU-hours."]}}